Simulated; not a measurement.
{"material": "Pnnm CuSe₂(010) on P2₁/c La₂SiO₅(10-1)", "family": "metals on semiconductors and insulators", "design": {"substrate": "La2SiO5", "film": "CuSe2", "fit": 1}, "method": "One abrupt interface between two stoichiometric slabs in vacuum, at 0 K, with the film strained to the substrate. Indices are on the axes of each space group's standard setting. Each crystal was relaxed beforehand in r²SCAN+rVV10 in VASP. The learned potential PET-MAD ranked its faces and endings, and with D3 chose the arrangement, and but for magnetic metals and some other magnets set the film's thinning and inner displacements and each slab's far face, which DFT holds as they are. r²SCAN+rVV10 in our DFT code (PAW, 480 eV, dipole correction) relaxed up to 6 Å on each side of the interface, and the same atoms of each slab alone, for up to three pairs of endings. The values are those of the pair with the highest work of separation less the cost of its two cuts, which is the potential's less what the bare slabs gain in DFT. Band edges are those of the unstrained bulk crystals in HSE06, plus any spin–orbit shift from r²SCAN in VASP, lined up by the atoms' potentials in each slab's middle, and followed to the interface along any field there.", "check_against_measurements": {"summary": "The barriers were compared with published measurements on 249 pairs, whatever face was measured and with a pair's two barriers related by its measured gap, and were 0.45 eV off for electrons and 0.53 for holes (root mean square), with the largest misses on wide gaps. Their differences between two substrates under one metal beat predicting none, though for electrons only narrowly without the gaps of over 5 eV, but those between two metals on one substrate didn't: they were 0.44 eV off against 0.38, though 70% of those measured at 0.2 eV or more had the right sign. The works were compared with those of 62 pairs, mostly from liquid drops on ceramics or glass and then raised by 28% (the median by which the solid metals' calculated surface energies exceed their liquids' measured surface tensions), and were 0.76 J/m² too high on average, most of all on nitrides, SiC and diamond, and their differences were worse than predicting none (1.04 against 0.54 J/m²). The dipole is unchecked. Where two metals' barriers were calculated to differ by 0.65 eV or more, the measured difference was typically a third of that, so a ranking of metals is the calculation's, and may not hold in real contacts. The 25 electron barriers that were calculated at 0.6 eV or less, with 1.5 eV or more for holes, were 0.5 eV too low on average. About a fifth of the library was added after this comparison: most of its magnets, ordered alloys and semimetals, every crystal of over 24 atoms, and those with Pr, Nd or a noble gas. Eleven electron barriers with those metals, seven of them Cr's, were then 0.77 eV off, or 0.43 without Cr on BN, which was 2.2 eV too low. Three more were stopped unfinished.", "properties": {"electron barrier": {"bar": "missed, with an error in a change of substrate of 0.63 eV, against a bar of 0.40 and 1.31 for predicting no change", "least_change_taken_as_resolved": "0.65 eV"}, "hole barrier": {"bar": "missed, with an error in a change of substrate of 0.80 eV, against a bar of 0.40 and 1.71 for predicting no change", "least_change_taken_as_resolved": "0.8 eV"}}, "failed": {"a barrier's change between two metals on one substrate": "an error of 0.44 eV, against a bar of 0.40 and 0.38 for predicting no change", "work of separation": "an error in a change of 1.04 J/m², against a bar of 0.45 and 0.54 for predicting no change"}}, "known_limit": "Against measurements of liquid metals on crystals with a gap, this method's works of separation did worse than predicting no change. They are those of ideal, clean faces, and can be many times the measured ones, above all on diamond, SiC and nitrides.", "warnings": ["Only those faces of La₂SiO₅ that have small cells were tried, so it may have one of lower energy.", "Nothing tests how far the two crystals would react in time, or whether this interface could be grown. Other faces, endings or oxygen contents can give very different values."], "substrate": {"formula": "La2SiO5", "space_group": "P2_1/c", "lattice_lengths_A": [9.279, 7.502, 7.012], "face": "(10-1)", "cells_in_the_ending": 1, "outer_planes_before_relaxing": "O₂, O₃ at 0.4 Å, La₂Si at 1.0 Å, La₂Si at 1.3 Å", "on_the_relaxed_bare_face": "each element's outermost atom lies at a depth of 0.0 Å for O, 0.9 Å for La and 1.0 Å for Si", "hse06_gap_eV": 6.24, "r2scan_rvv10_gap_without_spin_orbit_coupling_eV": 5.07, "spin_orbit_coupling_included": true, "bare_ionisation_energy_eV": 6.96, "bare_electron_affinity_eV": 0.72}, "film": {"formula": "CuSe2", "space_group": "Pnnm", "lattice_lengths_A": [5.006, 6.195, 3.737], "face": "(010)", "cells_in_the_ending": 1, "outer_planes_before_relaxing": "Se, Cu at 0.7 Å, Se at 1.4 Å", "on_the_relaxed_bare_face": "each element's outermost atom lies at a depth of 0.0 Å for Se and 0.9 Å for Cu", "note": "The lattice lengths are the unstrained crystal's, and the bare levels the strained film's.", "bare_work_function_eV": 5.04}, "fit": "4 cells of CuSe₂(010) on 1 of La₂SiO₅(10-1), with [001] along [010], in 72.6 Å² and 144 atoms; the film is strained by +0.4% and −3.3% in the plane and +2.5% along its normal", "values": {"electron_barrier_eV": 4.21, "hole_barrier_eV": 2.04, "work_of_separation_J_per_m2": 0.46, "shortest_distance_across_A": 2.82, "interface_dipole_eV": 0.11}, "standard_errors": {}, "definitions": {"electron_barrier_eV": "The substrate's conduction edge less the Fermi level.", "hole_barrier_eV": "The Fermi level less the substrate's valence edge.", "work_of_separation_J_per_m2": "The energy to part the interface into two relaxed slabs, with the film still strained.", "shortest_distance_across_A": "The shortest distance between an atom of the substrate and one of the film.", "interface_dipole_eV": "How far joining raises the film's levels against the substrate's, from where a common vacuum level puts them."}, "search": ["the learned potential PET-MAD, with D3's dispersion, relaxed 32 placings, and has a work of separation of 0.59 J/m² for this one", "La₂SiO₅ ends, before relaxing and in one cell of its face, in O₂, O₃ at 0.4 Å, La₂Si at 1.0 Å, La₂Si at 1.3 Å", "CuSe₂ ends, before relaxing and in one cell of its face, in Se, Cu at 0.7 Å, Se at 1.4 Å"], "other_endings": [], "bonding": "shortest distance across 2.82 Å (Se–O, the film's atom first); contacts within 1.17 times their covalent radii and 0.7 Å of both atoms' shortest: Se–La 6.9 per nm² at 3.23–3.50 Å, Cu–La 1.4 per nm² at 3.92 Å", "structure": {"cell_A": [[7.502, 0.0, 0.0], [0.0, 9.682, 0.0], [0.0, 0.0, 44.8]], "symbols": "O O O O O La La Si Si La La O O O O O O O O O O La La Si Si La La O O O O O O O O O O La La Si Si La La O O O O O O O O O O La La Si Si La La O O O O O O O O O O La La Si Si La La O O O O O O O O O O La La Si Si La La O O O O O Se Cu Se Se Cu Se Se Cu Se Se Cu Se Se Cu Se Se Cu Se Se Cu Se Se Cu Se Se Cu Se Se Cu Se Se Cu Se Se Cu Se Se Cu Se Se Cu Se Se Cu Se Se Cu Se", "substrate_atoms": 96, "positions_from_the_learned_potential_A": [[0.63, 5.78, 6.91], [3.93, 2.33, 7.18], [2.77, 9.48, 7.34], [5.67, 4.46, 7.46], [6.58, 9.47, 7.56], [2.7, 4.43, 7.75], [0.91, 8.07, 7.83], [6.99, 5.23, 7.95], [3.11, 1.22, 8.04], [4.74, 8.19, 8.24], [6.19, 2.09, 8.23], [2.89, 6.65, 8.53], [1.83, 2.0, 8.65], [6.57, 6.59, 8.8], [0.35, 4.16, 8.86], [4.26, 0.77, 9.16], [3.22, 4.27, 10.03], [7.19, 0.87, 10.33], [0.99, 8.15, 10.33], [5.61, 2.99, 10.5], [4.7, 7.98, 10.59], [1.1, 2.95, 10.84], [2.81, 6.58, 10.98], [4.33, 3.73, 11.12], [0.56, 9.49, 11.2], [6.57, 6.62, 11.33], [4.9, 0.58, 11.47], [0.97, 5.25, 11.74], [1.84, 0.55, 11.83], [4.74, 5.08, 11.96], [3.47, 2.67, 12.03], [6.97, 8.92, 12.28], [0.53, 2.81, 13.22], [4.03, 9.06, 13.48], [2.76, 6.65, 13.55], [5.65, 1.49, 13.69], [6.55, 6.49, 13.77], [2.6, 1.5, 14.06], [0.94, 5.1, 14.17], [6.92, 2.26, 14.3], [3.17, 8.0, 14.39], [4.69, 5.16, 14.52], [6.35, 8.77, 14.64], [2.8, 3.77, 14.92], [1.89, 8.77, 15.0], [6.51, 3.61, 15.14], [0.28, 1.21, 15.21], [4.28, 7.45, 15.47], [3.22, 1.35, 16.41], [7.22, 7.59, 16.67], [0.99, 5.19, 16.74], [5.61, 0.03, 16.87], [4.7, 5.03, 16.95], [1.15, 0.03, 17.24], [2.82, 3.64, 17.35], [4.34, 0.79, 17.49], [0.58, 6.54, 17.57], [6.57, 3.7, 17.71], [4.91, 7.3, 17.82], [0.95, 2.31, 18.11], [1.86, 7.31, 18.19], [4.74, 2.14, 18.32], [3.47, 9.42, 18.39], [6.97, 5.98, 18.65], [0.53, 9.56, 19.59], [4.05, 6.08, 19.81], [2.78, 3.69, 19.92], [5.65, 8.26, 20.02], [6.55, 3.53, 20.12], [2.59, 8.22, 20.42], [0.94, 2.17, 20.58], [6.93, 8.98, 20.68], [3.19, 5.05, 20.74], [4.7, 2.19, 20.93], [6.42, 5.81, 21.04], [2.79, 0.83, 21.3], [1.92, 5.81, 21.35], [6.52, 0.63, 21.55], [0.31, 7.9, 21.51], [4.3, 4.5, 21.83], [3.28, 8.08, 22.65], [7.26, 4.63, 22.97], [0.92, 2.17, 23.1], [5.67, 6.74, 23.18], [4.65, 2.11, 23.34], [1.3, 6.71, 23.64], [2.79, 0.62, 23.71], [4.41, 7.55, 23.74], [0.56, 3.56, 23.93], [6.61, 0.75, 24.13], [4.76, 4.35, 24.15], [0.95, 8.96, 24.28], [1.93, 4.24, 24.42], [4.79, 8.94, 24.49], [3.51, 6.46, 24.56], [6.88, 3.11, 24.98], [3.19, 3.33, 37.89], [5.06, 2.01, 36.97], [3.18, 0.41, 36.55], [5.06, 2.89, 34.64], [3.18, 9.21, 33.97], [5.06, 1.02, 33.24], [3.18, 3.43, 31.5], [5.05, 1.95, 30.78], [3.18, 0.45, 30.09], [5.08, 2.85, 28.21], [3.09, 9.23, 27.77], [4.97, 0.9, 26.93], [3.19, 8.17, 37.89], [5.06, 6.85, 36.97], [3.18, 5.25, 36.55], [5.06, 7.73, 34.64], [3.18, 4.37, 33.97], [5.06, 5.86, 33.24], [3.18, 8.27, 31.5], [5.06, 6.8, 30.76], [3.18, 5.31, 30.11], [5.04, 7.71, 28.16], [3.18, 4.42, 27.79], [5.15, 5.65, 27.04], [6.94, 3.33, 37.89], [1.31, 2.01, 36.97], [6.94, 0.41, 36.55], [1.31, 2.89, 34.64], [6.93, 9.21, 33.97], [1.31, 1.02, 33.24], [6.93, 3.43, 31.51], [1.3, 1.95, 30.76], [6.93, 0.47, 30.09], [1.36, 2.81, 28.23], [6.9, 9.26, 27.78], [1.26, 0.91, 26.81], [6.94, 8.17, 37.89], [1.31, 6.85, 36.97], [6.94, 5.25, 36.55], [1.31, 7.73, 34.64], [6.93, 4.37, 33.97], [1.31, 5.86, 33.24], [6.92, 8.27, 31.49], [1.3, 6.79, 30.77], [6.94, 5.29, 30.11], [1.26, 7.66, 28.26], [7.04, 4.32, 27.74], [1.32, 5.77, 26.86]], "relaxed_positions_A": [[0.63, 5.78, 6.91], [3.93, 2.33, 7.18], [2.77, 9.48, 7.34], [5.67, 4.46, 7.46], [6.58, 9.47, 7.56], [2.7, 4.43, 7.75], [0.91, 8.07, 7.83], [6.99, 5.23, 7.95], [3.11, 1.22, 8.04], [4.74, 8.19, 8.24], [6.19, 2.09, 8.23], [2.89, 6.65, 8.53], [1.83, 2.0, 8.65], [6.57, 6.59, 8.8], [0.35, 4.16, 8.86], [4.26, 0.77, 9.16], [3.22, 4.27, 10.03], [7.19, 0.87, 10.33], [0.99, 8.15, 10.33], [5.61, 2.99, 10.5], [4.7, 7.98, 10.59], [1.1, 2.95, 10.84], [2.81, 6.58, 10.98], [4.33, 3.73, 11.12], [0.56, 9.49, 11.2], [6.57, 6.62, 11.33], [4.9, 0.58, 11.47], [0.97, 5.25, 11.74], [1.84, 0.55, 11.83], [4.74, 5.08, 11.96], [3.47, 2.67, 12.03], [6.97, 8.92, 12.28], [0.53, 2.81, 13.22], [4.03, 9.06, 13.48], [2.76, 6.65, 13.55], [5.65, 1.49, 13.69], [6.55, 6.49, 13.77], [2.6, 1.5, 14.06], [0.94, 5.1, 14.17], [6.92, 2.26, 14.3], [3.17, 8.0, 14.39], [4.69, 5.16, 14.52], [6.35, 8.77, 14.64], [2.8, 3.77, 14.92], [1.89, 8.77, 15.0], [6.51, 3.61, 15.14], [0.28, 1.21, 15.21], [4.28, 7.45, 15.47], [3.22, 1.35, 16.41], [7.22, 7.59, 16.67], [0.99, 5.19, 16.74], [5.61, 0.03, 16.87], [4.7, 5.03, 16.95], [1.15, 0.03, 17.24], [2.82, 3.64, 17.35], [4.34, 0.79, 17.49], [0.58, 6.54, 17.57], [6.57, 3.7, 17.71], [4.91, 7.3, 17.82], [0.95, 2.31, 18.11], [1.86, 7.31, 18.19], [4.74, 2.14, 18.32], [3.47, 9.42, 18.39], [6.97, 5.98, 18.65], [0.53, 9.56, 19.59], [4.03, 6.11, 19.84], [2.77, 3.7, 19.93], [5.65, 8.24, 20.06], [6.55, 3.54, 20.14], [2.59, 8.22, 20.4], [0.93, 2.17, 20.55], [6.93, 8.99, 20.68], [3.18, 5.06, 20.75], [4.69, 2.21, 20.89], [6.4, 5.84, 21.03], [2.8, 0.84, 21.31], [1.9, 5.81, 21.38], [6.51, 0.64, 21.55], [0.32, 7.92, 21.54], [4.3, 4.51, 21.83], [3.25, 8.08, 22.69], [7.25, 4.68, 23.05], [0.91, 2.21, 23.12], [5.66, 6.76, 23.22], [4.64, 2.13, 23.35], [1.28, 6.74, 23.64], [2.78, 0.64, 23.67], [4.39, 7.56, 23.79], [0.55, 3.58, 23.98], [6.59, 0.77, 24.09], [4.79, 4.38, 24.12], [0.92, 8.99, 24.34], [1.92, 4.25, 24.51], [4.76, 8.96, 24.54], [3.51, 6.48, 24.63], [6.87, 3.11, 25.04], [3.21, 3.28, 38.02], [5.08, 1.95, 37.09], [3.21, 0.36, 36.68], [5.08, 2.83, 34.77], [3.21, 9.16, 34.1], [5.08, 0.96, 33.37], [3.21, 3.37, 31.55], [5.09, 1.9, 30.87], [3.21, 0.4, 30.16], [5.13, 2.8, 28.24], [3.11, 9.17, 27.81], [5.01, 0.85, 26.96], [3.21, 8.12, 38.02], [5.08, 6.79, 37.09], [3.21, 5.2, 36.68], [5.08, 7.67, 34.77], [3.21, 4.32, 34.1], [5.08, 5.8, 33.37], [3.21, 8.21, 31.55], [5.09, 6.74, 30.87], [3.2, 5.26, 30.18], [5.07, 7.68, 28.16], [3.22, 4.35, 27.84], [5.2, 5.61, 27.08], [6.96, 3.28, 38.02], [1.33, 1.95, 37.09], [6.96, 0.36, 36.68], [1.33, 2.83, 34.77], [6.96, 9.16, 34.1], [1.33, 0.96, 33.37], [6.97, 3.39, 31.57], [1.33, 1.91, 30.84], [6.96, 0.42, 30.15], [1.4, 2.75, 28.24], [6.96, 9.2, 27.78], [1.31, 0.87, 26.79], [6.96, 8.12, 38.02], [1.33, 6.79, 37.09], [6.96, 5.2, 36.68], [1.33, 7.67, 34.77], [6.96, 4.32, 34.1], [1.33, 5.8, 33.37], [6.96, 8.23, 31.54], [1.32, 6.74, 30.86], [6.97, 5.24, 30.18], [1.28, 7.59, 28.28], [7.09, 4.24, 27.71], [1.37, 5.72, 26.85]], "largest_force_eV_per_A": 0.024}, "run_times": ["structure search with the learned potential PET-MAD and D3 (144 atoms): 340 s on 16 vCPUs (AMD EPYC).", "r²SCAN+rVV10 potentials and edges of a bulk crystal in our DFT code (32 atoms): 19 s on 16 vCPUs (Intel Xeon).", "HSE06 band edges of a bulk crystal in our DFT code (32 atoms): 12 s on 60 vCPUs (AMD EPYC).", "r²SCAN+rVV10 relaxation of a slab in our DFT code, 3 runs (48 to 144 atoms): 54 to 604 s each on 16 vCPUs (AMD EPYC, Intel Xeon).", "r²SCAN+rVV10 single point of a slab in our DFT code, 3 runs (48 to 144 atoms): 54 to 390 s each on 16 vCPUs (AMD EPYC)."]}